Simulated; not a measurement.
{"title": "B dissolved in HfC, between its sites and at its vacancies", "series": ["B in conducting carbides, at vacancies", "B in conducting carbides, between the sites", "Light impurities in HfC, at C vacancies", "Light impurities in HfC, at Hf vacancies", "Light impurities in HfC, between the sites"], "method": "Plane-wave PAW DFT in VASP 6.6.1, in a neutral periodic cell of the ideal crystal, of fixed size, with no spin–orbit coupling. The supercells have no spin, though PBEsol tested the guest's main structures for a moment. The learned potentials PET-OMat-S 1.0 and PET-MAD-S 1.6 proposed structures and shaped the optimiser's steps, and give none of the values. r²SCAN relaxed them with quicker settings: a coarse 2×2×2 k-mesh, a smearing of 0.2 eV, a cutoff of 400 eV, and softer PAW datasets, some with fewer semicore shells. Those also gave the guest's force constants, by central differences with the host held still. Its final energies are single points at 500 eV, with the recommended or harder datasets, on a 5×5×5 mesh in the coarse mesh's density (Harris's energy), extrapolated from a smearing of 0.1 eV to none. For those each structure was given any symmetry that it had within 0.1 Å, and stretched to those datasets' lattice, which was relaxed at 800 eV. r²SCAN+rVV10, PBEsol and RPBE gave single points at those structures on the coarse mesh, stretched to each one's own lattice (for r²SCAN+rVV10 only to first order, by the pressure), and take r²SCAN's correction for the mesh and its force constants. Each relaxed its own gases and elements.", "search": "Each potential relaxed the guest from starts all over the crystal and within 2.8 Å of each vacancy, and shook the lowest forms. Forms with a neighbour of another element in the vacancy, and the guest at that neighbour's site, were also sought. r²SCAN screened the unlike low ones by single points, and relaxed the likeliest. A lower form can be missed, and the guest meets no other defect or guest. Twenty random cases were searched again, harder and from another seed but with the same potentials. They gave no lower interstitial, and one trap that was 0.04 eV lower. ", "definitions": "A solution energy is that of putting one guest atom in the crystal, in the lowest form found, and is positive where that costs energy. It's static unless it has the zero-point energies, of the guest and the gas alone. At a vacancy the guest may take the empty site or lie beside it, and the removed atom joins its own pure element (diamond; hexagonal close-packed Hf), so those energies are lower in a crystal that is poor in that element, and the sites are not for one equilibrium. A binding energy is that gained when an interstitial guest meets a vacancy that is already there. A solubility is the guests per host atom in equilibrium with 1 bar of each named gas, for an ideal gas and guests that don't meet. Above about −2 it only says how far the guest's activity must fall for the solution to be dilute, and any compound that the guest forms with the host would cap it. Values at a temperature count the guest's own harmonic vibrations and its equivalent places, but not the host's vibrations, expansion, melting or changes of phase, which can be worth a decade or two. A relaxation volume is the defect's swelling of the crystal at a fixed shape: the rise in the cell's pressure times its volume, over the bulk modulus for an even scaling of the perfect crystal. A free crystal's can differ much where the crystal is anisotropic or its atoms shift under pressure, and a small one even in sign. The strain energy is roughly what the even swelling would release, and hasn't been taken off.", "known_errors": "We found no sound measurement for this sort of guest and host, so these values are unchecked. In tests, a still finer mesh moved solution and binding energies by up to 0.07 eV (6%) in eight cases, harder datasets at 600 eV by up to 0.04 eV (1%) in six, and a self-consistent density moved five solution energies by up to 0.03 eV (1%). Seventeen metals' vacancies were within 3% of a second program's. The fine mesh's own correction can be 0.6 eV (20 to 60%), so the other methods, which borrow it, aren't wholly independent. The cell's size wasn't tested. Relaxation volumes come from the coarse mesh, and were up to 12% off for five interstitials, and probably about 20% for copper's vacancy, though one doubtful test gave 50%.", "host": {"name": "HfC", "structure": "rock salt", "space_group": "Fm-3m (225)", "r²SCAN lattice constants, Å": [4.639, 4.639, 4.639], "r²SCAN bulk modulus, under a uniform stretch with no relaxation, GPa": 252, "supercell": "128 sites, about 13 Å or more from their images", "formation energy, eV per atom": {"r²SCAN": -1.16, "r²SCAN+rVV10": -1.17, "PBEsol": -1.01, "RPBE": -0.98}, "r²SCAN mean Bader charges, e": {"Hf": 2.0, "C": -2.0}}, "forms": {"as an interstitial": {"solution energy, eV": {"from α-rhombohedral B": {"static": {"r²SCAN": 2.96, "r²SCAN+rVV10": 2.97, "PBEsol": 2.76, "RPBE": 2.8}}, "from B₂H₆, leaving H₂": {"static": {"r²SCAN": 3.09, "r²SCAN+rVV10": 3.01, "PBEsol": 2.82, "RPBE": 2.93}, "with zero-point energies": {"r²SCAN": 2.77, "r²SCAN+rVV10": 2.69, "PBEsol": 2.51, "RPBE": 2.63}}}, "agreement": "r²SCAN, r²SCAN+rVV10, PBEsol and RPBE put the static solution energy from α-rhombohedral B from 2.76 to 2.97 eV, a spread of 7% of r²SCAN's value.", "log₁₀ of the solubility in this form": {"under B₂H₆ and H₂": {"100 °C": {"r²SCAN": -33.6, "r²SCAN+rVV10": -32.5, "PBEsol": -30.0, "RPBE": -31.7}, "400 °C": {"r²SCAN": -16.1, "r²SCAN+rVV10": -15.5, "PBEsol": -14.2, "RPBE": -15.1}, "800 °C": {"r²SCAN": -7.9, "r²SCAN+rVV10": -7.5, "PBEsol": -6.7, "RPBE": -7.3}}}, "r²SCAN's lowest form": {"form": "The guest lies 1.71 Å from the nearest site, which is one of Hf.", "guest's nearest atoms' distances, Å": {"C": [1.7, 1.7, 1.7], "Hf": [2.12]}, "guest's Bader charge, e": 0.93, "guest's Bader volume, Å³": 4.2, "quanta of the guest's vibrations, meV": [81, 81, 94], "relaxation volume, Å³": 7.4, "strain energy of the fixed cell, eV": 0.03, "atoms around the guest (x y z from it, Å)": "C -1.15 0.88 0.88; C 0.88 -1.15 0.88; C 0.88 0.88 -1.15; Hf 1.22 1.22 1.22; Hf -1.44 -1.44 1.03; Hf -1.44 1.03 -1.44; Hf 1.03 -1.44 -1.44; C -1.36 -1.36 -1.36"}}, "at the C vacancy": {"lone vacancy's formation energy, eV": {"r²SCAN": 1.46, "r²SCAN+rVV10": 1.54, "PBEsol": 1.21, "RPBE": 1.13}, "solution energy, with the making of the vacancy, eV": {"from α-rhombohedral B": {"static": {"r²SCAN": 1.48, "r²SCAN+rVV10": 1.48, "PBEsol": 1.23, "RPBE": 1.25}}, "from B₂H₆, leaving H₂": {"static": {"r²SCAN": 1.61, "r²SCAN+rVV10": 1.52, "PBEsol": 1.29, "RPBE": 1.39}, "with zero-point energies": {"r²SCAN": 1.28, "r²SCAN+rVV10": 1.19, "PBEsol": 0.96, "RPBE": 1.07}}}, "binding energy, eV": {"static": {"r²SCAN": 2.94, "r²SCAN+rVV10": 3.03, "PBEsol": 2.74, "RPBE": 2.68}, "with zero-point energies": {"r²SCAN": 2.96, "r²SCAN+rVV10": 3.04, "PBEsol": 2.76, "RPBE": 2.69}}, "agreement": "r²SCAN, r²SCAN+rVV10, PBEsol and RPBE put the static binding energy from 2.68 to 3.03 eV, a spread of 12% of r²SCAN's value.", "log₁₀ of the vacancies per host atom that would trap half of the guests": {"100 °C": {"r²SCAN": -39.4, "r²SCAN+rVV10": -40.5, "PBEsol": -36.7, "RPBE": -35.8}, "400 °C": {"r²SCAN": -21.6, "r²SCAN+rVV10": -22.2, "PBEsol": -20.1, "RPBE": -19.6}, "800 °C": {"r²SCAN": -13.4, "r²SCAN+rVV10": -13.8, "PBEsol": -12.5, "RPBE": -12.2}}, "in r²SCAN": {"form": "The guest is on a site of C, 0.0 Å from its centre.", "guest's nearest atoms' distances, Å": {"Hf": [2.36, 2.36, 2.36, 2.36, 2.36, 2.36]}, "guest's Bader charge, e": -1.74, "guest's Bader volume, Å³": 14.3, "quanta of the guest's vibrations, meV": [74, 74, 74], "relaxation volume, Å³": 2.4, "strain energy of the fixed cell, eV": 0.0, "atoms around the guest (x y z from it, Å)": "Hf -2.36 0.00 0.00; Hf 0.00 -2.36 0.00; Hf 0.00 0.00 2.36; Hf 0.00 0.00 -2.36; Hf 0.00 2.36 0.00; Hf 2.36 0.00 0.00; C 0.00 2.32 2.32; C 0.00 -2.32 -2.32; C 2.32 0.00 2.32; C 2.32 -2.32 0.00; C -2.32 0.00 -2.32; C -2.32 2.32 0.00; C 2.32 2.32 0.00; C 2.32 0.00 -2.32; C 0.00 2.32 -2.32; C -2.32 -2.32 0.00; C -2.32 0.00 2.32; C 0.00 -2.32 2.32"}}, "at the Hf vacancy": {"lone vacancy's formation energy, eV": {"r²SCAN": 9.2, "r²SCAN+rVV10": 9.48, "PBEsol": 9.0, "RPBE": 8.22}, "solution energy, with the making of the vacancy, eV": {"from α-rhombohedral B": {"static": {"r²SCAN": 7.2, "r²SCAN+rVV10": 7.3, "PBEsol": 6.57, "RPBE": 6.42}}, "from B₂H₆, leaving H₂": {"static": {"r²SCAN": 7.32, "r²SCAN+rVV10": 7.34, "PBEsol": 6.62, "RPBE": 6.55}, "with zero-point energies": {"r²SCAN": 6.98, "r²SCAN+rVV10": 6.99, "PBEsol": 6.28, "RPBE": 6.22}}}, "binding energy, eV": {"static": {"r²SCAN": 4.97, "r²SCAN+rVV10": 5.14, "PBEsol": 5.19, "RPBE": 4.6}, "with zero-point energies": {"r²SCAN": 5.0, "r²SCAN+rVV10": 5.18, "PBEsol": 5.22, "RPBE": 4.63}}, "agreement": "r²SCAN, r²SCAN+rVV10, PBEsol and RPBE put the static binding energy from 4.60 to 5.19 eV, a spread of 12% of r²SCAN's value.", "log₁₀ of the vacancies per host atom that would trap half of the guests": {"100 °C": {"r²SCAN": -67.0, "r²SCAN+rVV10": -69.5, "PBEsol": -70.1, "RPBE": -62.1}, "400 °C": {"r²SCAN": -37.1, "r²SCAN+rVV10": -38.4, "PBEsol": -38.7, "RPBE": -34.3}, "800 °C": {"r²SCAN": -23.2, "r²SCAN+rVV10": -24.0, "PBEsol": -24.2, "RPBE": -21.5}}, "the lone vacancy, in r²SCAN": "Its lowest form found isn't the plain one. Sites with no atom of their own within 0.7 Å: Hf (0.0 Å from the emptied site), C (2.3 Å from the emptied site). An atom of C (1.2 Å from the emptied site) lies off the sites, or shares one.", "in r²SCAN": {"form": "The guest lies 0.83 Å from the nearest site, which is one of Hf. Sites with no atom of their own within 0.7 Å: Hf (0.8 Å from the guest), C (2.9 Å from the guest). An atom of C (1.6 Å from the guest) lies off the sites, or shares one.", "guest's nearest atoms' distances, Å": {"C": [1.64, 1.78, 1.78, 1.91]}, "guest's Bader charge, e": 1.52, "guest's Bader volume, Å³": 3.9, "quanta of the guest's vibrations, meV": [40, 56, 94], "relaxation volume, Å³": -4.8, "strain energy of the fixed cell, eV": 0.01, "atoms around the guest (x y z from it, Å)": "C -1.12 1.12 0.42; C 1.67 0.45 0.42; C -0.45 -1.67 0.42; C -0.44 0.44 -1.80; Hf 1.83 -1.83 0.46; Hf -0.48 -1.82 -1.87; Hf 1.82 0.48 -1.87; C -0.59 2.55 0.49; C -2.55 0.59 0.49; C 1.83 -1.83 -1.88; Hf 1.82 2.78 0.46; Hf -2.78 -1.82 0.46; Hf 1.90 0.49 2.76; Hf -0.49 -1.90 2.76; Hf -2.79 0.49 -1.88; Hf -0.49 2.79 -1.88"}}}, "run_times": ["a perfect crystal, relaxed in r²SCAN in VASP, 5 runs (2 to 12 atoms): 63 to 417 s each on 32 vCPUs (AMD EPYC, Intel Xeon).", "a perfect crystal, relaxed in PBEsol in VASP, 4 runs (2 to 12 atoms): 49 to 209 s each on 32 vCPUs (AMD EPYC, Intel Xeon).", "a perfect crystal, relaxed in RPBE in VASP, 4 runs (2 to 12 atoms): 35 to 324 s each on 32 vCPUs (AMD EPYC, Intel Xeon).", "a perfect crystal, relaxed in r²SCAN+rVV10 in VASP, 4 runs (2 to 12 atoms): 68 to 400 s each on 32 vCPUs (AMD EPYC, Intel Xeon).", "a reference gas, relaxed in r²SCAN in VASP, with its vibrations, 2 runs (2 to 8 atoms): 197 to 926 s each on 16 vCPUs (AMD EPYC).", "a reference gas, relaxed in PBEsol in VASP, with its vibrations, 2 runs (2 to 8 atoms): 195 to 347 s each on 16 vCPUs (AMD EPYC).", "a reference gas, relaxed in RPBE in VASP, with its vibrations, 2 runs (2 to 8 atoms): 90 to 338 s each on 16 vCPUs (AMD EPYC).", "a reference gas, relaxed in r²SCAN+rVV10 in VASP, with its vibrations, 2 runs (2 to 8 atoms): 550 to 2,376 s each on 16 vCPUs (AMD EPYC).", "single points in r²SCAN and r²SCAN+rVV10 in VASP, with Bader charges by critic2, and r²SCAN's levels on the fine mesh, 7 runs (127 to 129 atoms): 1,914 to 9,936 s each on 32 vCPUs (AMD EPYC, Intel Xeon).", "a PBEsol single point in VASP, on the coarse mesh, 7 runs (127 to 129 atoms): 1,037 to 2,277 s each on 16 vCPUs (AMD EPYC, Intel Xeon).", "a RPBE single point in VASP, on the coarse mesh, 7 runs (127 to 129 atoms): 1,494 to 1,956 s each on 16 vCPUs (AMD EPYC, Intel Xeon).", "a search for forms and paths with the learned potential PET-OMat-S 1.0, which only proposes structures (129 atoms): 349 s on 8 vCPUs (AMD EPYC).", "a search for forms and paths with the learned potential PET-MAD-S 1.6, which only proposes structures (129 atoms): 481 s on 8 vCPUs (AMD EPYC).", "the choice of the next runs, with any further paths from the learned potential PET-OMat-S 1.0, 3 runs: 2 to 187 s each on 4 vCPUs (AMD EPYC).", "a r²SCAN single point in VASP, to screen a proposed structure, 23 runs (127 to 129 atoms): 886 to 3,081 s each on 16 vCPUs (AMD EPYC, Intel Xeon).", "a r²SCAN relaxation in VASP, with the guest's force constants, 4 runs (128 to 129 atoms): 1,925 to 7,000 s each on 32 vCPUs (AMD EPYC, Intel Xeon).", "a r²SCAN search for a saddle in VASP, with the guest's force constants and a descent to its ends (129 atoms): 4,278 s on 32 vCPUs (Intel Xeon).", "PBEsol single points in VASP, with and without spin, 4 runs (128 to 129 atoms): 2,004 to 2,256 s each on 16 vCPUs (AMD EPYC).", "a search for single sites' forms with the learned potential PET-MAD-S 1.6, which only proposes structures, 2 runs (127 atoms): 583 to 755 s each on 4 vCPUs (AMD EPYC).", "a search for single sites' forms with the learned potential PET-OMat-S 1.0, which only proposes structures, 2 runs (127 atoms): 448 to 551 s each on 4 vCPUs (AMD EPYC).", "a r²SCAN relaxation in VASP, 5 runs (127 atoms): 941 to 2,894 s each on 32 vCPUs (AMD EPYC, Intel Xeon).", "a search for the guest's forms at a vacancy with the learned potential PET-OMat-S 1.0, which only proposes structures, 4 runs (128 atoms): 144 to 321 s each on 8 vCPUs (AMD EPYC, Intel Xeon).", "a search for the guest's forms at a vacancy with the learned potential PET-MAD-S 1.6, which only proposes structures, 2 runs (128 atoms): 228 to 591 s each on 8 vCPUs (AMD EPYC)."]}